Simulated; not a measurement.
{"formula": "Fr6H5Br", "space_group": "C2/m", "property": "orbital make-up of the electronic states", "method": {"name": "r²SCAN+rVV10, with Löwdin's projections of the states", "program": "our DFT code", "known_error": "In our tests on 61 crystals, our DFT code and VASP agreed within 0.05 eV on a centre and 1 point on a share nine times in ten, but another choice of orbitals often changes a share by 10 to 60% of itself, and typically moves a centre by 0.1 eV, or by 0.3 for an early metal's d and 0.7 for a metal's p."}, "notes": ["Our DFT code projects the states on free atoms' orbitals, made orthogonal by Löwdin's method, and our own script averages over energy, so counts and shares are approximate.", "A shell's centre is the mean energy of the middle 80% of its filled states, over all its element's atoms, and its marks are the means around their 10% and 90% points. Its count includes its share of the bonds, so a formally empty shell has one too.", "Energies are from the valence-band top, and states are counted down to −12 eV, or −17 for Br 4p. A shell may have gaps between its marks, so its centre is a mean and needn't be a level. Weight in a distant band can pull a mark far out, and the centre too.", "The shares of the highest filled and the lowest empty state are means over any states that are degenerate with them. Those within 0.3 eV can differ, since a flatter band nearby can outweigh that state.", "These states are calculated without spin–orbit coupling, which would split Br 4p.", "The remaining notes are on the crystal's structure and ground state.", "Nearly all the compounds of Fr from which the hull is built are copies of like elements' compounds, so a missing competing phase is likelier than usual.", "The gap in r²SCAN+rVV10 is typically 20 to 30% too narrow, by our tests."], "caution": "Some of these results are doubtful; see the notes after them.", "values": {"filled_shells": {"H 1s": {"electrons_per_atom": 1.6, "centre_eV": -0.49, "lower_mark_eV": -1.4, "upper_mark_eV": -0.2}, "Br 4p": {"electrons_per_atom": 5.8, "centre_eV": -2.56, "lower_mark_eV": -3.1, "upper_mark_eV": -2.5}}, "shares_within_0.3_eV_of_the_valence_band_top_percent": {"H 1s": 85, "Br 4p": 1, "the rest": 15}, "shares_within_0.3_eV_of_the_conduction_band_bottom_percent": {"H 1s": 2, "Br 4p": 2, "the rest": 96}, "shares_of_the_highest_filled_state_percent": {"H 1s": 91, "the rest": 9}, "shares_of_the_lowest_empty_state_percent": {"Br 4p": 4, "the rest": 96}}, "structure": {"cell": {"a": 8.128, "b": 14.043, "c": 8.09, "beta": 109.73}, "sites": [["Fr", "4i", 0.2322, 0, 0.771], ["Fr", "8j", 0.2287, 0.1809, 0.2399], ["H", "2a", 0, 0, 0], ["H", "4g", 0, 0.3403, 0], ["H", "4h", 0, 0.1698, 0.5], ["Br", "2d", 0, 0.5, 0.5]], "relaxed_in": "r²SCAN+rVV10", "starting_structure": "a guess, made by putting other elements into another crystal's structure, with its cell estimated from like compounds, by learned potentials and a fit to DFT's volumes"}, "ground_state": {"method": "r²SCAN+rVV10", "program": "our DFT code", "energy_above_hull_meV_per_atom": 26, "magnetic_order": "none"}, "notes_on_the_results": {"notes": ["The rest of the states lies in shells that aren't named, such as most elements' outer s, or in no orbital, as between the atoms. At the conduction-band bottom it is so large that the named shells are a poor description. Most metals' empty p shells aren't projected on, so their neighbours' counts and shares take in part of that weight."]}, "run_times": {"this_property": ["Our DFT code, r²SCAN+rVV10 single point with density of states (12 atoms, 4×4×4 k-mesh, 648-point k-mesh for the density of states): 77 s on 16 vCPUs (Intel Xeon)."]}}